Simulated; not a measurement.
{"formula": "Ba2Sc2Si2O", "space_group": "I4/mmm", "property": "plasma frequency and Fermi velocity", "method": {"name": "r²SCAN+rVV10", "program": "The DFT code and BoltzTraP2 26.3.1", "known_error": "In our tests on 28 metals, its plasma frequencies missed the measured ones by 13% in the median and were mostly too high, most of all in the magnets Fe and FeSn, at 1.7 and 2.6 times the measured."}, "caution": "Some of these results are doubtful; see the notes after them.", "structure": {"cell": {"a": 4.429, "c": 17.324}, "sites": [["Ba", "4e", 0, 0, 0.1696], ["Sc", "4c", 0, 0.5, 0], ["Si", "4e", 0, 0, 0.3925], ["O", "2a", 0, 0, 0]], "relaxed_in": "r²SCAN+rVV10", "starting_structure": "a guess, made by putting other elements into another crystal's structure, and relaxing or resizing it with learned potentials"}, "values": {"plasma_frequency_eV": null, "rms_fermi_velocity_1e5_m_per_s": null, "resistivity_times_mean_free_path_1e-16_ohm_m2": null}, "ground_state": {"method": "r²SCAN+rVV10", "program": "dft", "energy_above_hull_meV_per_atom": 0, "magnetic_order": "none"}, "notes_on_the_results": {"notes": ["BoltzTraP2 interpolated the bands from 16422 irreducible k-points. The sums over the Fermi surface are at 300 K, without spin–orbit coupling. The plasma frequency is Drude's, unscreened. All electrons are taken to have one mean free path λ, which isn't calculated. Correlations that make electrons heavier are left out. The figures below failed a check, so they are only a guide, and aren't given as values.", "The plasma frequency is 0.22 eV in the ab plane and 0.11 along c, with a root mean square of 0.19. The root-mean-square velocity is 2.70 × 10⁵ m/s. On their own k-mesh, these sums have 0.005 states per eV and atom at the Fermi level.", "The resistivity times λ is 3700 × 10⁻¹⁶ Ω m² in the ab plane and 10000 along c, with a harmonic mean of 4700. A product of over 999 isn't given as a value, since it is only rough, and the k-mesh's noise can make it far too low.", "With under 0.02 states per eV and atom at the Fermi level the sums are unsure, since the k-meshes may miss or misjudge such small pockets of carriers. The valence and conduction bands overlap by next to nothing, if at all, so the number of carriers depends strongly on the temperature.", "A plasma frequency under 0.2 eV may be mostly the k-mesh's noise.", "The remaining notes are on the crystal's structure and ground state.", "The ground state's bands, in r²SCAN+rVV10, touch or overlap only slightly, and that functional can close a real gap."]}, "run_times": {"this_property": ["r²SCAN+rVV10 single point with band energies (7 atoms, 243 k-points, bands at 60 k-points): 14 s on 4 vCPUs (Intel Xeon).", "r²SCAN+rVV10 single point with band energies, 10 runs (7 atoms, 243 k-points): from 5 s (bands at 320 k-points) to 32 s (bands at 2,904 k-points) on 16 vCPUs (AMD EPYC), summing to 2.5 min.", "BoltzTraP2, band interpolation and Boltzmann transport, 5 runs (7 atoms, 6 bands): from 3 s (60 irreducible k-points) to 33 s (2,044 irreducible k-points) on 4 vCPUs (AMD EPYC), summing to 49 s.", "BoltzTraP2, band interpolation and Boltzmann transport, 2 runs (7 atoms, 6 bands): 3.9 min (5,808 irreducible k-points) and 27 min (16,422 irreducible k-points) on 32 vCPUs (AMD EPYC).", "r²SCAN+rVV10 single point with band energies, 8 runs (7 atoms, 243 k-points): from 8 s (bands at 320 k-points) to 39 s (bands at 2,737 k-points) on 16 vCPUs (AMD EPYC), summing to 3.3 min.", "Together these used 18 vCPU-hours."]}}